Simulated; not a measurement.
{"property": "local vibrational modes of a defect", "host": "4H-SiC", "formula": "SiC", "defect": "Be on a site of Si paired with an interstitial O", "symbol": "Be_Si–O_i", "charge": "-2", "space_group_of_the_host": "P6_3mc", "series": ["Local modes of an interstitial O paired with another defect, in 4H-SiC", "Local modes of Be_Si–O_i in 4H-SiC, by charge", "Local modes of Be_Si–O_i(-2) across hosts"], "method": "Every value is calculated by DFT, and not measured, in the plane-wave PAW program VASP 6.6.1, and is in the meta-GGA r²SCAN unless it's under another method's name. The cell has 96 sites, on the lattice of r²SCAN in our DFT code, with one mean-value k-point, a cutoff of 500 eV and the PAW files Be, C_GW_new, O_GW_new and Si. Its charge has a uniform background, and its forces no correction for that. Each run began with a rough one in PBEsol, from neutral atoms, whose mismatch in charge can set off a BRMIX warning there. The form and spin that it starts from were the lowest at this charge in HSE06, in a search of many sites, shapes and spins in our DFT code, on an earlier build, in which this charge is stable for some Fermi levels. That leaves out states whose carrier spreads into the host's bands. Such a search misses a lower form in about 4% of cases. r²SCAN relaxed that start, and moved each light atom (O#2 and Be#1) by ±0.02 Å along three axes. The other force constants began as the perfect supercell's in r²SCAN, with guessed springs for new bonds. Those that a local mode needs were then calculated, by further moves along it, until at least 95% of it lay along calculated moves. That analysis is by our own code. To compare methods, the screened hybrid HSE06 and the GGAs PBEsol and RPBE were each set to relax the defect in that cell, and to move it there along the highest of those modes, up to three (only the highest of a degenerate set), allowing for a small change in their shape. All keep that one lattice. Each method's own would change its values. There is no dispersion term, spin–orbit coupling, temperature or zero-point expansion of the lattice.", "lab_check": "For modes of heavier atoms, r²SCAN passed a check against 45 measured lines in semiconductors, with none in an oxide. It found no mode for one. Its harmonic values of the rest were 2.0% off on average and 9% at worst, and its changes between defects in one host were 8% off, with the right sign in 269 of the 270 that were over 3%. HSE06 was about 2% off, and PBEsol and RPBE 3 to 4% too low. Over both H and heavier atoms, 45 isotope shifts were 4.6% off. Most of the measured lines were read in abstracts, reviews and tables, and no mode in a gap of the host's bands was among them.", "known_error": "In 95 defects in oxides, nitrides and other crystals with wide gaps, a cell of about twice this size changed local modes by 0.5% on average and 2.6% at most, but for one that relaxed otherwise. A 2×2×2 k-mesh changed those of about 120 defects by 0.2% on average and 3% at most. Harder PAW files at 950 eV changed 115 defects' modes by 0.5% on average and 7% at most. Moving every atom changed three defects' by at most 0.2%. A mode near a band's edge can count as local in one cell and not in another, and one can be missed if it's weakly localised, above all in a gap, or if it lies mostly on a displaced neighbour. Under 1,000 cm⁻¹ HSE06's values, which come from its forces, are now and then rough. ", "definitions": "A local mode here lies outside the perfect crystal's phonon bands (over 1% above their top, or in a gap and 2.5% clear of them), and has at least 30% of its kinetic energy on the light atoms and their neighbours. The defect's other atoms may have modes of their own, which are given apart, and only where they were calculated and lie over 2% above the bands. The point group is that of the atoms within about 3 Å of the defect, to 0.05 Å. Modes that it makes degenerate are given as one, at their mean, since the cell's shape and its k-points can split them, and can lower the point group too. Wavenumbers are harmonic unless they're called anharmonic, and are for each element's commonest isotope. Whether a mode shows in infrared absorption or Raman scattering isn't calculated. A light atom's force constants and own wavenumbers are with every other atom held, along its three principal axes, and aren't lines of a spectrum. Its quartiles are those of the wavenumbers among which its kinetic energy along that axis is shared once all atoms move. Inside the host's bands these are rough, since they rest mostly on the perfect crystal's force constants, and are no sharp lines. A small v is a vacancy.", "structure_in_r²SCAN": {"shape": "One Be lies 0.37 Å from a 4-fold site of Si, with 1 O at 1.53 Å and 3 C at 1.87 Å. One O lies between the sites, with 1 C at 1.42 Å, 1 Be at 1.53 Å and 1 Si at 1.82 Å. Those two atoms are 1.53 Å apart.", "point_group": "Cs", "atoms_Å": {"Be#1": "0.000 0.000 0.000", "O#2": "0.000 -0.519 1.438", "C#3": "0.001 0.203 2.665", "Si#4": "0.000 -1.646 2.869", "C#5": "1.557 0.987 -0.308", "C#6": "0.000 -1.817 -0.438", "C#7": "-1.559 0.985 -0.309", "Si#8": "-0.001 -1.729 -2.212"}, "largest_force_left_eV/Å": 0.006}, "electrons_in_r²SCAN": {"net_spin_μB": 0, "least_gap_within_one_spin_at_the_k_point_eV": 2.6, "energies_of_other_net_spins_above_it_unrelaxed_eV": {"2 μB": 2.69}}, "top_of_the_host's_phonon_bands_in_r²SCAN": "956 cm⁻¹, from the force constants of a perfect cell of 160 sites. Those lack the long-range field of the longest longitudinal optical waves, which may lie higher, or in a gap. Without that field a gap among the optical bands can also close, and a mode in it then isn't listed.", "local_modes": [{"r²SCAN_wavenumber_cm⁻¹": 1177, "degeneracy": 1, "lies": "23% above the host's phonon bands", "motion": "It mainly stretches C#3–O#2.", "shares_of_its_kinetic_energy": {"O#2": 0.47, "C#3": 0.44, "Be#1": 0.06}, "moves_for_a_longest_of_1": {"Be#1": "0.00 -0.19 0.38", "O#2": "0.00 -0.20 -0.87", "C#3": "0.00 0.68 0.73", "Si#4": "0.00 -0.10 0.06", "C#6": "0.00 0.07 0.10"}, "changes_of_bonds_with_those_moves": {"O#2–C#3": 1.83, "Be#1–O#2": -1.17, "O#2–Si#4": 0.66, "Be#1–C#6": -0.19, "Be#1–C#5": 0.14, "Be#1–C#7": 0.14}, "direction_of_O#2's_move": "13° from the c axis", "isotopes_in_r²SCAN": [{"change": "¹⁸O in place of ¹⁶O at O#2", "wavenumber_cm⁻¹": 1147, "shift_cm⁻¹": -30.4}, {"change": "¹³C in place of ¹²C at C#3", "wavenumber_cm⁻¹": 1158, "shift_cm⁻¹": -19.6}], "by_method_cm⁻¹": {"r²SCAN": 1177, "HSE06": 1227, "PBEsol": 1169, "RPBE": 1156, "r²SCAN on a shifted 2×2×2 k-mesh": 1180}, "methods'_range_as_%_of_their_mean": 6.1}, {"r²SCAN_wavenumber_cm⁻¹": 1015, "degeneracy": 1, "lies": "6% above the host's phonon bands", "motion": "It's mostly a motion of other atoms, with under a tenth of its kinetic energy on O#2 and Be#1.", "shares_of_its_kinetic_energy": {"C#6": 0.72, "Si#8": 0.11, "Be#1": 0.03}, "moves_for_a_longest_of_1": {"Be#1": "0.00 0.05 -0.22", "O#2": "0.00 -0.09 0.00", "C#3": "0.00 -0.05 -0.01", "C#5": "0.03 0.02 0.10", "C#6": "0.01 -0.14 0.99", "C#7": "-0.03 0.02 0.10", "Si#8": "0.00 0.03 -0.25"}, "changes_of_bonds_with_those_moves": {"Be#1–O#2": 0.25, "Be#1–C#6": -0.1}, "isotopes_in_r²SCAN": [{"change": "¹³C in place of ¹²C at C#6", "wavenumber_cm⁻¹": 988, "shift_cm⁻¹": -26.9}], "by_method_cm⁻¹": {"r²SCAN": 1015, "HSE06": 1020, "PBEsol": 996, "RPBE": 999, "r²SCAN on a shifted 2×2×2 k-mesh": 1019}, "methods'_range_as_%_of_their_mean": 2.4}, {"r²SCAN_wavenumber_cm⁻¹": 697, "degeneracy": 1, "lies": "in the gap between the host's phonon bands, from 627 to 740 cm⁻¹", "motion": "It's mostly a motion of other atoms, with under a tenth of its kinetic energy on O#2 and Be#1.", "shares_of_its_kinetic_energy": {"C#5": 0.22, "C#7": 0.21, "C#6": 0.1, "O#2": 0.03, "C#3": 0.03, "Si#4": 0.03}, "moves_for_a_longest_of_1": {"Be#1": "0.00 -0.07 0.15", "O#2": "0.00 -0.33 0.07", "C#3": "0.00 -0.17 0.35", "Si#4": "0.00 0.21 -0.11", "C#5": "0.83 0.46 -0.33", "C#6": "0.00 -0.67 -0.09", "C#7": "-0.80 0.45 -0.32", "Si#8": "0.00 0.05 0.08"}, "changes_of_bonds_with_those_moves": {"O#2–C#3": 0.32, "O#2–Si#4": -0.48, "Be#1–C#6": 0.64, "Be#1–C#5": 1.05, "Be#1–C#7": 1.03}, "isotopes_in_r²SCAN": [{"change": "¹⁸O in place of ¹⁶O at O#2", "wavenumber_cm⁻¹": 696, "shift_cm⁻¹": -1.3}], "by_method_cm⁻¹": {"r²SCAN": 697, "HSE06": 701, "PBEsol": 686, "RPBE": 692, "r²SCAN on a shifted 2×2×2 k-mesh": 698}, "methods'_range_as_%_of_their_mean": 2.3}, {"r²SCAN_wavenumber_cm⁻¹": 676, "degeneracy": 1, "lies": "in the gap between the host's phonon bands, from 627 to 740 cm⁻¹", "motion": "It's mostly a motion of other atoms, with under a tenth of its kinetic energy on O#2 and Be#1.", "shares_of_its_kinetic_energy": {"C#6": 0.48, "C#5": 0.09, "Be#1": 0.07, "C#7": 0.05, "C#3": 0.03}, "moves_for_a_longest_of_1": {"Be#1": "0.04 0.40 0.21", "O#2": "0.01 0.12 0.02", "C#3": "0.00 -0.08 0.23", "Si#4": "0.00 0.07 -0.03", "C#5": "-0.36 -0.18 0.16", "C#6": "0.01 -0.99 -0.15", "C#7": "0.26 -0.14 0.11", "Si#8": "0.00 0.04 0.05"}, "changes_of_bonds_with_those_moves": {"Be#1–C#6": 1.44, "Be#1–C#5": -0.63, "Be#1–C#7": -0.44}, "isotopes_in_r²SCAN": [{"change": "¹³C in place of ¹²C at C#6", "wavenumber_cm⁻¹": 662, "shift_cm⁻¹": -13.7}]}, {"r²SCAN_wavenumber_cm⁻¹": 671, "degeneracy": 1, "lies": "in the gap between the host's phonon bands, from 627 to 740 cm⁻¹", "shares_of_its_kinetic_energy": {"C#7": 0.34, "C#5": 0.28, "Be#1": 0.1}, "moves_for_a_longest_of_1": {"Be#1": "0.64 -0.03 -0.02", "O#2": "0.10 -0.02 0.00", "C#5": "-0.74 -0.41 0.33", "C#6": "0.06 0.08 0.01", "C#7": "-0.81 0.46 -0.36"}, "changes_of_bonds_with_those_moves": {"Be#1–C#6": -0.12, "Be#1–C#5": -1.41, "Be#1–C#7": 1.53}}], "light_atoms_in_r²SCAN": [{"atom": "O#2", "neighbours_Å": {"C#3": 1.424, "Be#1": 1.529, "Si#4": 1.822}, "principal_axes": [{"axis": "0.00 0.20 0.98", "force_constant_eV/Å²": 47.3, "own_wavenumber_cm⁻¹": 897, "quartiles_cm⁻¹": [420, 900, 1180]}, {"axis": "0.00 0.98 -0.20", "force_constant_eV/Å²": 18.1, "own_wavenumber_cm⁻¹": 555, "quartiles_cm⁻¹": [420, 520, 570]}, {"axis": "1.00 0.00 0.00", "force_constant_eV/Å²": 4.33, "own_wavenumber_cm⁻¹": 271, "quartiles_cm⁻¹": [170, 210, 310]}]}, {"atom": "Be#1", "neighbours_Å": {"O#2": 1.529, "C#6": 1.869, "C#5": 1.869, "C#7": 1.87}, "principal_axes": [{"axis": "0.00 -0.31 0.95", "force_constant_eV/Å²": 22.2, "own_wavenumber_cm⁻¹": 819, "quartiles_cm⁻¹": [710, 880, 930]}, {"axis": "0.06 0.95 0.31", "force_constant_eV/Å²": 10.7, "own_wavenumber_cm⁻¹": 567, "quartiles_cm⁻¹": [450, 590, 620]}, {"axis": "1.00 -0.06 -0.02", "force_constant_eV/Å²": 10.2, "own_wavenumber_cm⁻¹": 554, "quartiles_cm⁻¹": [460, 580, 610]}]}], "bonds_by_method_Å": {"O#2–C#3": {"r²SCAN": 1.424, "HSE06": 1.41, "PBEsol": 1.417, "RPBE": 1.427, "r²SCAN on a shifted 2×2×2 k-mesh": 1.425}, "Be#1–O#2": {"r²SCAN": 1.529, "HSE06": 1.531, "PBEsol": 1.538, "RPBE": 1.542, "r²SCAN on a shifted 2×2×2 k-mesh": 1.528}}, "host_crystal": {"primitive_cell_Å": ["3.0779 0.0000 0.0000", "-1.5390 2.6655 0.0000", "0.0000 0.0000 10.0772"], "supercell_matrices": {"96 sites": [[4, 2, 0], [-2, 2, 0], [1, 2, 1]]}}, "run_times": ["r²SCAN relaxation, force constants and local modes, in VASP, in the small cell (97 atoms): 4,877 s on 16 vCPUs (AMD EPYC).", "HSE06 relaxation and displacements, in VASP, in the small cell (97 atoms): 1,185 s on 32 vCPUs (AMD EPYC).", "PBEsol relaxation and displacements, in VASP, in the small cell (97 atoms): 444 s on 16 vCPUs (AMD EPYC).", "RPBE relaxation and displacements, in VASP, in the small cell (97 atoms): 486 s on 16 vCPUs (AMD EPYC).", "r²SCAN relaxation and displacements, in VASP, in the small cell, on a 2×2×2 k-mesh (97 atoms): 2,392 s on 16 vCPUs (AMD EPYC).", "r²SCAN single point at another spin, in VASP, in the small cell (97 atoms): 151 s on 16 vCPUs (AMD EPYC)."]}